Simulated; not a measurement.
{"property": "nucleation of a metal on a surface: a small cluster, flat against heaped", "metal": "Mo", "atoms": 6, "substrate": "Cu(111)", "series": ["Mo clusters on Cu(111), by the number of atoms", "Clusters of 6 atoms on Cu(111), by the metal", "Clusters of 6 Mo atoms, by the substrate"], "slab": "The slab was cut from the bulk crystal, and its lowest 32 atoms are held. Its cell has 64 atoms.", "method": "Plane-wave PAW DFT, with a dipole correction, a 3×3 k-mesh and 0.15 eV of Gaussian smearing, from which the energies are extrapolated to none. r²SCAN+rVV10 (cutoff 450 eV) chose the structures. RPBE (420 eV) and PBEsol (420 eV) relaxed those again wherever they give a value, with no wider search. Each of these has its own lattice constant. In the DFT code each final energy had a search for lower electronic states with collinear spins, which doesn't try every magnetic order. There is no spin–orbit, zero-point or thermal term, and no vibrations were calculated. The free atom is in each method's lowest state, which needn't be the real atom's.", "search": "The learned potentials PET-MAD-S v1.6.0 and PET-OMat-S v1.0.0 (with D3) relaxed 200 random, grown and altered starts, and any that split or came within 4.3 Å of its periodic image was dropped. r²SCAN+rVV10 at 450 eV on a 2×2 k-mesh shifted off Γ began to relax 20 of their low structures, and went on with 7, of which 5 had the full settings. A potential also chose some of the relaxations' steps, but every structure here ends on DFT's own forces (at most 0.06 eV/Å, or 0.08 in the other relaxed methods).", "definitions": "A cluster is heaped if an atom sits on top of others, or stands over 1.2 Å above one and clearly further from the slab, so an upright one counts. Any other is called flat, and can be tilted, puckered or even three-dimensional. Either may be a saddle. One under which a bond of the slab has parted counts apart, as reacted. Reactions, alloying and defects weren't searched for. But for their difference, the energies are of the lower of flat and heaped, and a positive binding is a gain.", "known_errors": "This method missed our own marks against measurements. In r²SCAN+rVV10, dimers' binding on metals had a median error of 47% (0.09 eV; always guessing the measured median gives 34%), too strong in 6 of 14, with the right sign in 10 of 11 changes over 0.1 eV. Lone atoms' binding, nearly all on metals, had a median error of 26% (0.53 eV; always guessing the measured median gives 15%), too strong in 21 of 26, with the right sign in 48 of 62 changes over 0.1 eV. Whether the flat cluster of six is the lower gave the observed wetting in 50 of 59 pairs, and wrongly said 'wets' in 9 and 'does not wet' in 0, while guessing that metals alone are wetted gets 50. No nitride, silica or passivated face was among these. A search of twice the effort from another seed, on 25 random pairs of this sort, ended over 0.1 eV lower for 8 of 129 structures and as much higher for 1 (by at most 1.2 eV, or 11% of that one's binding against free atoms). It found 6 forms that the first hadn't, and missed 3. With a denser mesh (and a metal one layer thicker) or a wider sheet, the binding per atom of 12 clusters of four against free atoms moved by at most 0.09 eV (2%). Heaped less flat moved by at most 0.11 eV (10% of its mean size), but for one case whose new search missed the lowest heap, by 2.0 eV.", "doubts": ["Some of these results are doubtful; see the notes after them."], "energies_eV": {"heaped less flat, for the whole cluster (positive if flat is lower)": {"r²SCAN+rVV10": 0.24, "RPBE": 0.1, "PBEsol": 0.25}, "binding per atom, against lone adatoms": {"r²SCAN+rVV10": 1.59, "RPBE": 1.89, "PBEsol": 2.4}, "binding of the last atom, against a lone adatom": {"r²SCAN+rVV10": 2.54, "RPBE": 2.76, "PBEsol": 3.39}, "energy per atom over the bulk metal": {"r²SCAN+rVV10": 1.86, "RPBE": 1.73, "PBEsol": 1.85}, "binding per atom, against free atoms": {"r²SCAN+rVV10": 4.13, "RPBE": 3.92, "PBEsol": 5.27}, "binding against two clusters, of 4 and 2 atoms": {"r²SCAN+rVV10": 1.82, "RPBE": 1.78, "PBEsol": 2.14}, "binding against two clusters, of 3 and 3 atoms": {"r²SCAN+rVV10": 1.88, "RPBE": 1.73, "PBEsol": 2.02}}, "agreement_on_the_sign": {"heaped less flat, for the whole cluster (positive if flat is lower)": "all 3 methods agree", "binding per atom, against lone adatoms": "all 3 methods agree"}, "reacted_over_the_lowest_intact_in_r²SCAN+rVV10_eV": -0.5, "structures_in_r²SCAN+rVV10": {"surface_cell_ang": [[10.07, 0.0], [5.04, 8.72]], "flat": {"shape": "planar", "raised_atoms": 0, "distances_between_neighbours_ang": [2.14, 2.15, 2.35, 2.5, 2.51, 2.55, 2.55, 2.81, 2.83], "each_atom's_nearest_in_the_slab_ang": ["Cu 2.58, Cu 2.70, Cu 2.74", "Cu 2.62, Cu 2.63, Cu 2.73", "Cu 2.59, Cu 2.63, Cu 2.74", "Cu 2.57, Cu 2.62", "Cu 2.60, Cu 2.60, Cu 2.79", "Cu 2.58, Cu 2.63, Cu 2.67"], "heights_over_the_clean_slab's_highest_atom_but_H_ang": [2.18, 2.19, 2.17, 2.23, 2.21, 2.15], "largest_move_of_a_slab_atom_but_H_ang": 0.14, "bader_charge_e": 1.11, "atoms'_Hirshfeld_moments_muB": [0.0, 0.0, 0.0, 0.0, 0.0, 0.0], "moment_of_the_cell_muB": 0.0, "work_function_eV": 3.73, "binding_within_the_cluster_lifted_off_and_frozen_eV": 13.02, "binding_of_that_frozen_cluster_to_the_slab_eV": 11.74, "distance_to_its_periodic_image_ang": 4.8, "atoms_from_its_middle_ang": ["Mo -0.41 -0.53 -0.01", "Mo 2.38 -0.86 0.01", "Mo -2.71 0.48 -0.02", "Mo -1.36 2.14 0.04", "Mo 1.05 -2.55 0.02", "Mo 1.05 1.31 -0.04"], "nearest_slab_atoms_ang": ["Cu -0.18 2.21 -2.23", "Cu 1.04 -0.05 -2.23", "Cu -1.51 0.04 -2.27", "Cu -0.28 -2.19 -2.19", "Cu 2.33 -2.23 -2.23", "Cu -2.79 2.20 -2.15", "Cu 3.55 0.03 -2.17", "Cu -4.07 0.00 -2.21", "Cu 2.31 2.20 -2.18", "Cu 1.01 -4.34 -2.12", "Cu -1.49 4.32 -2.06", "Cu -2.76 -2.12 -2.08"]}, "heaped": {"shape": "three-dimensional", "raised_atoms": 1, "distances_between_neighbours_ang": [2.34, 2.34, 2.34, 2.35, 2.37, 2.37, 2.57, 2.71, 2.72, 2.75], "each_atom's_nearest_in_the_slab_ang": ["Cu 2.62, Cu 2.63, Cu 2.76", "Cu 2.53, Cu 2.58, Cu 2.90", "Cu 2.61, Cu 2.63, Cu 2.79", "Cu 2.61, Cu 2.67, Cu 2.73", "Cu 2.53, Cu 2.59, Cu 2.84", "Cu 3.56"], "heights_over_the_clean_slab's_highest_atom_but_H_ang": [2.15, 2.12, 2.27, 2.27, 2.11, 3.76], "largest_move_of_a_slab_atom_but_H_ang": 0.24, "bader_charge_e": 1.25, "atoms'_Hirshfeld_moments_muB": [0.2, 0.0, 0.3, 0.4, 0.0, 0.2], "moment_of_the_cell_muB": 1.1, "work_function_eV": 3.59, "binding_within_the_cluster_lifted_off_and_frozen_eV": 13.0, "binding_of_that_frozen_cluster_to_the_slab_eV": 11.51, "distance_to_its_periodic_image_ang": 6.2, "atoms_from_its_middle_ang": ["Mo 0.03 -1.99 -0.30", "Mo 1.96 -0.66 -0.33", "Mo 1.27 1.58 -0.17", "Mo -1.31 1.54 -0.18", "Mo -1.94 -0.71 -0.34", "Mo 0.00 0.24 1.32"], "nearest_slab_atoms_ang": ["Cu 1.32 -1.66 -2.57", "Cu -1.23 -1.66 -2.58", "Cu 2.58 0.66 -2.45", "Cu -2.50 0.64 -2.47", "Cu 1.29 2.83 -2.46", "Cu -1.18 2.83 -2.45", "Cu 0.03 0.49 -2.23", "Cu 0.05 -3.80 -2.39", "Cu -3.73 -1.55 -2.38", "Cu 3.82 -1.55 -2.37"]}, "reacted": {"shape": "three-dimensional", "distances_between_neighbours_ang": [2.16, 2.33, 2.33, 2.36, 2.54, 2.57, 2.86, 2.95, 3.05, 3.39], "each_atom's_nearest_in_the_slab_ang": ["Cu 2.56, Cu 2.58, Cu 2.59, Cu 2.59, Cu 2.61, Cu 2.61", "Cu 2.62, Cu 2.63, Cu 2.87", "Cu 2.62, Cu 2.63, Cu 2.64, Cu 2.99", "Cu 2.46, Cu 2.65", "Cu 2.78, Cu 2.87", "Cu 2.59, Cu 2.60, Cu 2.61, Cu 2.62, Cu 2.67, Cu 2.68"], "heights_over_the_clean_slab's_highest_atom_but_H_ang": [0.07, 2.32, 2.16, 2.08, 2.23, 0.45], "slab_bonds_parted": {"Cu–Cu": 30}, "largest_move_of_a_slab_atom_but_H_ang": 3.25, "bader_charge_e": 1.74, "atoms'_Hirshfeld_moments_muB": [0.0, -0.1, -0.4, 1.1, 0.1, 0.0], "moment_of_the_cell_muB": 0.7, "work_function_eV": 3.97, "distance_to_its_periodic_image_ang": 4.6, "atoms_from_its_middle_ang": ["Mo 0.09 0.08 -1.48", "Mo 0.05 1.99 0.77", "Mo -1.53 -1.00 0.61", "Mo -0.95 -3.08 0.53", "Mo 0.91 -0.21 0.68", "Mo 1.43 2.21 -1.10"], "nearest_slab_atoms_ang": ["Cu -1.16 -2.13 -1.74", "Cu -1.17 0.81 -3.61", "Cu 3.99 2.19 -1.48", "Cu 1.44 0.79 -3.58", "Cu -1.22 2.32 -1.50", "Cu 2.73 -0.01 -1.42", "Cu 0.12 4.44 -1.42", "Cu 0.16 -1.40 -3.63", "Cu 1.40 -2.18 -1.35", "Cu -2.52 0.05 -1.58", "Cu 2.79 4.41 -1.57", "Cu -2.49 1.45 0.37", "Cu 0.18 -4.32 -1.52", "Cu 1.68 4.34 0.50", "Cu 0.15 2.93 -3.49", "Cu 2.65 2.96 -3.55", "Cu -3.59 -2.19 -1.20"]}}, "lone_adatom": {"binding_against_the_free_atom_eV": {"r²SCAN+rVV10": 2.54, "RPBE": 2.03, "PBEsol": 2.87}, "in_r²SCAN+rVV10": {"each_atom's_nearest_in_the_slab_ang": ["Cu 2.58, Cu 2.58, Cu 2.61"], "heights_over_the_clean_slab's_highest_atom_but_H_ang": [2.09], "largest_move_of_a_slab_atom_but_H_ang": 0.06, "bader_charge_e": 0.4, "atoms'_Hirshfeld_moments_muB": [4.3], "moment_of_the_cell_muB": 5.0, "work_function_eV": 4.07}}, "free_atom's_unpaired_electrons": {"r²SCAN+rVV10": 6.0, "RPBE": 6.0, "PBEsol": 6.0}, "bulk_metal_cohesive_energy_eV": {"r²SCAN+rVV10": 5.99, "RPBE": 5.65, "PBEsol": 7.12}, "clean_slab_in_r²SCAN+rVV10": {"work_function_eV": 4.93}, "other_runs": "Those of the lone adatom, the clean slab and the other references are in this pair's record of two atoms, and each smaller cluster's in its own.", "notes_on_the_results": {"doubts": ["With 6 Mo a learned potential gave a lower structure that came too near its periodic image, such as an endless chain, so a larger cell may hold a lower and longer shape.", "With 6 Mo a reacted structure lies lower in r²SCAN+rVV10, so the intact ones that the energies use are only metastable."]}, "run_times": ["search for a cluster's structures on the learned potential PET-MAD-S v1.6.0 (70 atoms): 460 s on 8 vCPUs (AMD EPYC).", "search for a cluster's structures on the learned potential PET-OMat-S v1.0.0 (70 atoms): 342 s on 8 vCPUs (AMD EPYC).", "r²SCAN+rVV10 points of a first look at a cluster (first steps chosen on PET-MAD-S v1.6.0, corrected to them), in the DFT code, 10 runs (70 atoms): 332 to 733 s each on 8 vCPUs (AMD EPYC, Intel Xeon).", "r²SCAN+rVV10 points of a first look at a cluster (first steps chosen on PET-OMat-S v1.0.0, corrected to them), in the DFT code, 10 runs (70 atoms): 220 to 1,375 s each on 8 vCPUs (AMD EPYC, Intel Xeon).", "r²SCAN+rVV10 points that relax a cluster (first steps chosen on PET-OMat-S v1.0.0, corrected to them), in the DFT code, 3 runs (70 atoms): 131 to 849 s each on 8 vCPUs (AMD EPYC).", "r²SCAN+rVV10 points that relax a cluster, with the search for lower states (first steps chosen on PET-OMat-S v1.0.0, corrected to them), in the DFT code, 4 runs (70 atoms): 804 to 1,461 s each on 16 vCPUs (AMD EPYC, Intel Xeon 6975P-C).", "r²SCAN+rVV10 points that relax a cluster, with the search for lower states (first steps chosen on PET-MAD-S v1.6.0, corrected to them), in the DFT code (70 atoms): 1,424 s on 16 vCPUs (AMD EPYC).", "RPBE points that relax a cluster, with the search for lower states (first steps chosen on PET-OMat-S v1.0.0, corrected to them), in the DFT code (70 atoms): 552 s on 16 vCPUs (AMD EPYC).", "PBEsol points that relax a cluster, with the search for lower states (first steps chosen on PET-OMat-S v1.0.0, corrected to them), in the DFT code (70 atoms): 447 s on 16 vCPUs (AMD EPYC).", "r²SCAN+rVV10 single points of a cluster lifted off its slab, with the search for lower states, in the DFT code, 2 runs (6 atoms): 253 to 473 s each on 8 vCPUs (AMD EPYC).", "RPBE points that relax a cluster, with the search for lower states (first steps chosen on PET-MAD-S v1.6.0, corrected to them), in the DFT code (70 atoms): 1,372 s on 16 vCPUs (AMD EPYC).", "PBEsol points that relax a cluster, with the search for lower states (first steps chosen on PET-MAD-S v1.6.0, corrected to them), in the DFT code (70 atoms): 424 s on 16 vCPUs (AMD EPYC)."]}